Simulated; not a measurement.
{"reaction": "WCl5 + C6H5OH → W(OC6H5)Cl4 + HCl", "site": "C6H5OH stands for a phenolic hydroxyl. The surface is an oxidised carbon mask, or a resist.", "what": "Exchange. It breaks W–Cl and H–O, and makes W–O and H–Cl.", "about": "In area-selective deposition, unwanted growth often starts at a few sites or flaws of the surface that should stay bare. This is one first reaction at such a site, of a precursor, a fragment of one, an inhibitor, a co-reactant or a by-product. The second reactant is a small molecule that stands for one site of a surface, and its other groups only cap the bonds that would go on into the solid. It's free in the gas, so it lacks the solid's stiffness, crowding and neighbouring sites, and a cap that bends round and binds can set a value or a trend. Each molecule is taken as a monomer, though some dimerise, as many of Al's do. The entropies and rates are those of two free molecules, so they don't give a chance of sticking to a surface. The reaction was listed by rule, so the same pair may react faster in another way, and its molecules may never have been made. A complex may be held by a cap, and needn't be the lowest. Formulas show which atoms were joined at the start, and no multiple bonds.", "method": {"program": "PySCF 2.15.1, in Gaussian basis sets with density fitting. Elements beyond Kr have scalar-relativistic core potentials, and lighter ones no relativity.", "search": "The learned potential OrbMol-v2 searched each molecule's shapes, conformers and spins. It sought the path from random guesses with the bonds half made, and by drawing the free molecules together, and followed each saddle down on both sides. Isomers of one complex are taken to interconvert freely.", "structures": "The lowest few forms of each molecule and the lowest path's saddles were relaxed in ωB97X-D3(BJ), in def2-TZVP with def2-SVP on C and H. So were that path's intermediates, and the reactants' complex and the deepest one where the potential binds them by over 34 kJ/mol, in one whole spin. That functional also gave the harmonic vibrations (by finite differences), the dipoles, the Mayer bond orders and the Hirshfeld charges, whose free atoms are spherical, spin-restricted Hartree–Fock ones.", "energies": "Single points on those structures in def2-TZVPD, with no counterpoise correction. ωB97M-V is the main method, and each molecule has the spin that is lowest in it. Open shells are unrestricted, and so is a singlet saddle, pair's complex or molecule with a partly filled d shell, where ωB97X-D3(BJ) finds that lower. Those states were tested for stability only in that functional, from which the others start. The d⁰ molecules of Cr, Ru and Os were tested too, unless a doubt says otherwise, but are taken as open shells only where all four functionals prefer that by 8 kJ/mol or more, since exact exchange favours it. Other singlet molecules are restricted and untested. r²SCAN has no exact exchange, and usually puts barriers too low. Spin–orbit coupling is left out, but for the levels of free O, OH and halogen atoms, which are from separate first-order PBE0 runs in our DFT code.", "thermal_terms": "Ideal gases at 1 bar, of rigid rotors with unscaled harmonic vibrations, each in one conformer. The entropy of modes under about 100 cm⁻¹ is damped by Grimme's formula. All the methods share these terms.", "rates": "Transition-state theory from the free reactants over each saddle, with Eckart's tunnelling. That is in series with their meeting, as hard spheres 5 Å across, and with the products' parting, by detailed balance with such a meeting (or for a single product, with its falling apart at kT/h). They're forward rates, in the limit of high pressure, with any complex in a steady state. An error of 10 kJ/mol changes one eightfold at 300 °C. The shared entropies' error can be tenfold too, and isn't in the spread."}, "known_errors": ["Against measurements on small molecules, ωB97M-V missed three of our five marks. Its reaction enthalpies are off by 7 kJ/mol on average (8%) in 27 cases with no transition metal, which passed, and by 20 (24%) in 14 with one, which missed. Its 16 rates of abstraction are off threefold on average, which passed. Its 12 other rates are off twentyfold, and their changes between like cases by 106%, which missed. The worst are its only two of transition metals: Ti(NMe2)4 with NH3 is ten million times too slow, for no known reason, and Fe(CO)4 with H2, which changes spin, 20,000 times too fast. Its 20 activation energies are off by 7 kJ/mol (42%), which missed. In that order CCSD(T), which lacks that Ti case, is off by 6%, 16%, elevenfold, eightfold and 21%. Four more cases have no calculated rate. Nearly all the rates are of silanes and germanes, and none is of Mo, W, Ru, Rh or Ir, nor of an exchange between centres, a silylation, an addition to an oxo or a transfer of O.", "In 47 random cases with a rate, most of them small, a separate search from other random starts gave one over ten times higher in 1 (2%), by 300,000 times, and over ten times lower in 2.", "DFT refines only the potential's lowest saddle for a stage, unless that fails. ", "No site's model was checked against a measurement on a surface. So a small difference between two sites may be chance."], "molecules": {"WCl5": {"spin": "doublet", "reacting_bonds": ["W–Cl 2.30 Å, order 1.10"], "charges_e": ["W +0.51"], "dipole_D": 0.77, "symmetry_number": 6}, "C6H5OH": {"spin": "singlet", "reacting_bonds": ["H–O 0.96 Å, order 0.96"], "dipole_D": 1.35, "symmetry_number": 1}, "W(OC6H5)Cl4": {"spin": "doublet", "reacting_bonds": ["W–O 1.80 Å, order 1.25"], "charges_e": ["W +0.58"], "dipole_D": 4.75, "symmetry_number": 1}, "HCl": {"spin": "singlet", "reacting_bonds": ["H–Cl 1.28 Å, order 0.99"], "dipole_D": 1.26, "symmetry_number": 1}}, "reaction_enthalpy_at_298_K_kJ_mol": {"ωB97M-V": -31.1, "PW6B95-D3(BJ)": -26.0, "PBE0-D3(BJ)": -23.5, "r²SCAN-D4": -25.6, "range": "7.6 kJ/mol, 29% of their mean size", "signs": "agree"}, "of_which_zero_point_kJ_mol": -11.7, "reaction_entropy_at_298_K_J_mol_K": -15.2, "ωB97M-V_reaction_free_energy_at_1_bar_kJ_mol": {"100 °C": -24.6, "200 °C": -22.0, "300 °C": -19.5, "400 °C": -16.8}, "paths": [{"whole_spin": "doublet", "tries": 176, "path": "The lowest found. A lower one may exist.", "stages": [{"saddle_between": "the reactants' complex and the products' complex, by descents on the potential, whose saddle is like this one", "imaginary_mode_cm-1": "851i", "enthalpy_over_the_free_reactants_at_298_K_kJ_mol": {"ωB97M-V": 2.4, "PW6B95-D3(BJ)": 6.4, "PBE0-D3(BJ)": 0.8, "r²SCAN-D4": -6.0, "range": "12.4 kJ/mol, of values near zero", "signs": "differ"}, "of_which_zero_point_kJ_mol": -10.9, "entropy_at_298_K_J_mol_K": -178.1, "parting": ["W–Cl 2.62 Å, order 0.48", "H–O 1.34 Å, order 0.27"], "forming": ["W–O 1.99 Å, order 0.74", "H–Cl 1.45 Å, order 0.66"], "charge_on_the_first_reactants_atoms_e": -0.08, "spin_on_them": 1.0, "structure_Å": "W 0.00 0.00 0.00; Cl -1.29 -1.61 -1.02; Cl 0.78 -1.53 1.45; Cl -0.56 1.65 -1.95; Cl -1.74 0.92 1.05; Cl 1.48 1.57 0.81; O 1.24 -0.22 -1.54; H 0.57 0.76 -2.15; C 1.63 -1.37 -2.23; C 2.55 -2.23 -1.64; H 2.94 -2.00 -0.64; C 2.94 -3.37 -2.33; H 3.67 -4.05 -1.88; C 2.43 -3.64 -3.60; H 2.74 -4.54 -4.14; C 1.51 -2.76 -4.18; H 1.10 -2.97 -5.17; C 1.10 -1.62 -3.49; H 0.37 -0.93 -3.93"}], "lowest_complexes_found": [{"what": "the reactants' complex", "enthalpy_over_the_free_reactants_at_298_K_kJ_mol": {"ωB97M-V": -60.6, "PW6B95-D3(BJ)": -54.6, "PBE0-D3(BJ)": -52.2, "r²SCAN-D4": -52.2, "range": "8.4 kJ/mol, 15% of their mean size", "signs": "agree"}, "entropy_at_298_K_J_mol_K": -155.9, "parting": ["W–Cl 2.31 Å, order 1.04", "H–O 0.97 Å, order 0.92"], "forming": ["W–O 2.28 Å, order 0.32", "H–Cl 2.59 Å, order 0.00"], "charge_on_the_first_reactants_atoms_e": -0.22, "spin_on_them": 1.0}]}], "rates": {"°C": [100, 200, 300, 400], "log10_rate_constant_cm3_per_molecule_and_s": {"ωB97M-V": [-16.0, -15.9, -15.8, -15.7], "PW6B95-D3(BJ)": [-16.5, -16.3, -16.1, -15.9], "PBE0-D3(BJ)": [-15.9, -15.8, -15.7, -15.6], "r²SCAN-D4": [-15.0, -15.0, -15.0, -15.0], "range": [1.5, 1.3, 1.1, 0.9]}, "ωB97M-V_log10_chance_per_collision": [-6.4, -6.4, -6.3, -6.2], "ωB97M-V_limited_at_300_°C_by": "a saddle", "ωB97M-V_tunnelling_factor_at_the_highest_saddle": [1.3, 1.2, 1.1, 1.1]}, "doubts": ["An open 5d shell has strong spin–orbit coupling, which is left out, and can move these energies by tens of kJ/mol."], "run_times": ["search over shapes, conformers and spins, with the learned potential OrbMol-v2, 4 runs (2 to 17 atoms): 10 to 90 s each on 4 vCPUs (AMD EPYC).", "ωB97X-D3(BJ) relaxations and vibrations, and single points in four functionals, in PySCF, 2 runs (6 to 17 atoms): 1,793 to 4,447 s each on 16 vCPUs (AMD EPYC).", "ωB97X-D3(BJ) relaxations and vibrations, and single points in four functionals, in PySCF, 2 runs (2 to 13 atoms): 8 to 454 s each on 4 vCPUs (AMD EPYC, Intel Xeon).", "search for a reaction's path, with the learned potential OrbMol-v2, 2 runs (19 atoms): 567 to 602 s each on 16 vCPUs (AMD EPYC).", "ωB97X-D3(BJ) saddle search and vibrations, and single points in four functionals, in PySCF (19 atoms): 4,425 s on 16 vCPUs (AMD EPYC).", "ωB97X-D3(BJ) relaxation of a complex, its vibrations, and single points in four functionals, in PySCF (19 atoms): 6,088 s on 16 vCPUs (Intel Xeon)."]}